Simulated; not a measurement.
{"film": "amorphous In–Sn–Zn oxide (In:Sn:Zn = 1:1:1)", "defect": "an oxygen vacancy", "series": "Oxygen vacancies in amorphous In–Sn–Zn oxide (In:Sn:Zn = 1:1:1), from site to site", "method": "Plane-wave PAW DFT in our DFT code, at the one k-point (¼, ¼, ¼) and at the film's own fixed lattice. r²SCAN found the structures, with the middle of a smooth cutoff at 330 eV in the searches and then at 540 eV. HSE06, DD-PBE0 and HISS are single points at those structures, at 510 eV. DD-PBE0 has 1/ε∞ = 0.256 of exact exchange, by the film's calculated ε∞, and HISS is a double range-separated hybrid. An even number of electrons was relaxed without spin, and then tested for a lower magnetic state in r²SCAN, but in the hybrids only at saddles with a narrow gap. \"HSE06, relaxed\" is no single point, but has each structure converged again in HSE06. At each charge DFT relaxed starting structures about the site, and for a full shell that stayed there a learned potential proposed more. The lowest form at the site was taken, which needn't be the lowest in the cell. Where hops were searched, it then settled, step by step, into any lower minimum that it reaches with its electrons kept, either over less than 0.2 eV or, if that minimum is no hop away, by a way no higher than its lowest hop. Values are for the settled form unless they say otherwise. A vacancy lies at that O site of the perfect film which is left over when all O are matched to those by the least movement, so it can move while trapped electrons stay on some of the same metals. An ionised one often settles at another site, and its main level then includes that move. Annealing, which wasn't done, would let an ionised one find lower sites and the glass close up further about it, and so raise its levels. Where no other start held two electrons, some moved metals or an O by 1 to 3 Å to make room for them, and how fast such a form arises is unknown. A hop moves an O or H by over 1.5 Å to another site, or changes what an H is bonded to. It keeps any trapped electrons at every minimum and saddle on its way, and in r²SCAN has a barrier back of at least 0.15 eV. Its barrier is r²SCAN's highest saddle over the start, with no zero-point energy or correction for images. Where it has several, those within 0.1 eV of that one were tested too, and some lower ones, as where its prefactor is large. Its rate adds the waiting time over any of them that lengthens the wait by a quarter or more in some method. An untested one may still be the slowest. A rate is along that one way, and counts no time in any minimum but the start. A hop's end may fall further. A single hop may be undone, so these aren't the activation energies of diffusion. Climbing-image nudged elastic bands (NEBs) ran towards the likeliest neighbouring minima. A saddle was sought at each hump, and any that converged was relaxed down both sides, until saddles, or NEBs with no hump, joined the two ends, or a few rounds had run. The lowest hops found are given, with each sort of end in turn. Rates are from harmonic transition-state theory with quantum modes and no thermal expansion, times Skodje and Truhlar's tunnelling factor for a parabolic barrier. A prefactor is one saddle's rate divided by exp(−barrier/kT), so it includes the zero-point energy, which the barrier leaves out. Every method's rate has r²SCAN's prefactor, in which any other mode within 15 cm⁻¹ of zero counts as 15. The modes are the whole cell's, at the lower cutoff. Structures and charges are r²SCAN's. A metal counts as bonded to O and to H within 2.65 and 2.45 Å for In, 2.6 and 2.35 Å for Sn and 2.5 and 2.25 Å for Zn. A bond to O is broken or made if it passes that by 0.15 Å on both sides. Coordinates are in Å from the O, the vacant site, the H or the middle of two H.", "film's_making": "The film is modelled by 6 cubic and periodic cells of 150 atoms, with no surface and no hydrogen of their own. They're fully oxidised (In at +3, Sn at +4, Zn at +2), so no cation dopes them, and they have no carriers. A learned potential cooled each from a melt, at 30 K/ps from 1,900 to 700 K, at no pressure. Its cations began mixed at random, and cells so small can't show whether they would separate. 1 more of this film's cells was dropped for beginning to crystallise. r²SCAN relaxed the cells to zero pressure, though a cube keeps a shear stress, mostly of 1 to 2 GPa, and aged them: it put a vacancy (neutral, and +2) or a proton at each O, or a hydride beside each metal atom, relaxed, undid that and relaxed again, and kept forms that were over 0.04 eV lower with no O–O or metal–metal bond. A wider search can still find lower ones. A sputtered or ALD film isn't made so, and its structure may differ.", "known_errors": "A random sample of defects was repeated, across some tens of amorphous oxides of In or Sn with various other cations. At the same structures, 55 r²SCAN barriers differed in VASP by 0.04 eV (root mean square; 5% of their mean). Against the RPA at the same structures, 227 barriers differed by 14% of their mean in r²SCAN, 8% in HSE06, 7% in DD-PBE0 and 18% in HISS (root mean squares). On average r²SCAN's were 7% lower, and HISS's 7% higher. The following tests are of the same methods in amorphous In–Ga–Zn oxides, and not in this film. At 34 sites r²SCAN's search was repeated with twice the effort and another seed. Of their 50 lowest barriers, 37 stayed within 0.05 eV. The rest moved by a median of 24%, and three several-fold, mostly as the defect began in another form. At the full cutoff and with opposite finite differences, 12 hops' r²SCAN prefactors moved by 0.08 of a decade (root mean square; 20%), but the harmonic approximation itself wasn't tested. Converged again in cells eight times as large, in r²SCAN at the lower cutoff, 61 barriers moved by 0.10 eV (root mean square; 12% of their mean), and most where the defect rearranges the film widely. Nine more had saddles whose filled level lay over r²SCAN's conduction edge or within 0.3 eV of it, and at least four of those ionised. Even with their electrons kept at the defect, the nine fell by 25% on average (17% in HSE06 at those structures), and two by over 75%. ", "lab_check": "Nothing that this method gives for defects in this film has been checked against measurements. Against six measured amorphous oxides with Sn or Mg, HSE06's gaps were on average 31% too narrow, and HISS's and DD-PBE0's 12 and 15% off (root mean squares). What follows is of the same method in oxides of In, Ga and Zn alone. We found no measured barrier or rate that is known to be this defect's, so these values are unchecked. Models of films' anneals and transistors' drift that were built on like calculations have missed their tests against measurements.", "cell": {"atoms": "In20 Sn20 Zn20 O90", "side_Å": 12.32, "film's_density_g/cm³": 6.49}, "site": "cell 4, site 62 (Sn3Zn), an O that was chosen at random, apart from its cell's others", "charges": [{"charge": "+2", "start": {"vacant_O_site_in_the_perfect_film,_which_isn't_the_chosen_one": {"its_metals_(and_how_many_O_each_has)": "Sn at 2.01 Å (5 O), Sn at 2.04 Å (6 O), In at 2.30 Å (7 O)", "Bader_charge_e": -1.28, "electron's_potential_energy_over_the_mean_at_O_eV": 0.02}}, "search": "21 relaxations at neighbouring places, 36 NEBs and 34 saddles", "hops": [{"hop": "the vacancy moves", "saddles_on_the_way": 1, "film's_change": {"furthest_move": "O by 1.87 Å", "move_over_0.5_Å": "10 O and 1 Sn", "bonds_broken": "2 In–O, 2 Sn–O and 3 Zn–O", "bonds_made": "4 In–O, 3 Sn–O and 2 Zn–O"}, "saddle": {"its_unstable_mode_moves_most": "O", "moving_O's_metals": "Zn at 1.92 Å (5 O), Zn at 1.95 Å (4 O), Sn at 2.03 Å (6 O)", "atoms_within_3.5_Å_of_the_moving_O_xyz": "O 0.00 0.00 0.00; Zn -0.43 -1.21 -1.43; Zn 1.07 -0.78 1.43; Sn -0.73 1.82 -0.50; O 1.10 2.47 0.23; O -2.57 1.02 -0.09; O -1.02 -2.76 -0.30; In -2.06 -1.84 1.24; O 1.64 0.68 2.51; O 1.67 -2.19 -1.41; O -0.18 -1.95 2.51; Sn 2.67 1.61 -0.69; O 2.06 0.63 -2.39; O -0.66 2.00 -2.49; O -1.42 2.56 1.64; O 0.07 -1.05 -3.31", "imaginary_wavenumber_cm⁻¹": 52}, "end": {"metals_about_the_emptied_site": "Sn2Zn"}, "end_over_the_start_eV": {"r²SCAN": 0.54, "HSE06": 0.83, "DD-PBE0": 0.84, "HISS": 1.21, "HSE06, relaxed": 0.81}, "barrier_eV": {"r²SCAN": 0.78, "HSE06": 0.91, "DD-PBE0": 0.92, "HSE06, relaxed": 0.91}, "barrier's_range_across_methods": {"eV": 0.31, "percent_of_their_mean": 33}, "zero-point_change_eV": -0.05, "rates": {"100 °C": {"prefactor_THz": 66.0, "log10_of_the_rate_per_second": {"r²SCAN": 3.3, "HSE06": 1.5, "DD-PBE0": 1.4, "HISS": -0.8, "HSE06, relaxed": 1.6}, "range_in_decades": 4.1}, "250 °C": {"prefactor_THz": 57.0, "log10_of_the_rate_per_second": {"r²SCAN": 6.3, "HSE06": 5.0, "DD-PBE0": 4.9, "HISS": 3.3, "HSE06, relaxed": 5.0}, "range_in_decades": 2.9}, "400 °C": {"prefactor_THz": 54.0, "log10_of_the_rate_per_second": {"r²SCAN": 7.9, "HSE06": 6.9, "DD-PBE0": 6.9, "HISS": 5.6, "HSE06, relaxed": 6.9}, "range_in_decades": 2.3}}, "notes": ["In HISS there is little or no barrier back, so the end wouldn't last."]}, {"hop": "the vacancy moves", "saddles_on_the_way": 3, "film's_change": {"furthest_move": "O by 2.34 Å", "move_over_0.5_Å": "11 O, 1 Zn, 2 Sn and 1 In", "bonds_broken": "6 In–O, 2 Sn–O and 4 Zn–O", "bonds_made": "7 In–O, 2 Sn–O and 3 Zn–O"}, "saddle": {"its_unstable_mode_moves_most": "O", "moving_O's_metals": "Zn at 1.97 Å (4 O), Sn at 2.02 Å (6 O), In at 2.33 Å (6 O)", "atoms_within_3.5_Å_of_the_moving_O_xyz": "O 0.00 0.00 0.00; Zn 1.88 -0.15 -0.56; Sn -1.76 -0.63 0.77; In -0.70 0.63 -2.13; O -2.39 0.32 -0.97; O 1.23 -0.42 -2.30; In -0.93 2.41 1.19; O -0.67 2.58 -1.01; O -1.56 0.71 2.28; O 2.63 -0.74 1.06; O -1.29 -2.20 2.00; In 2.04 0.43 2.63; O 1.06 2.24 2.27; In -0.06 -2.60 -2.30; O 0.14 -3.47 -0.34", "imaginary_wavenumber_cm⁻¹": 44}, "end": {"metals_about_the_emptied_site": "In3Zn"}, "end_over_the_start_eV": {"r²SCAN": -0.53, "HSE06": -0.18, "DD-PBE0": -0.17, "HISS": 0.24, "HSE06, relaxed": -0.17}, "barrier_eV": {"r²SCAN": 0.78, "HSE06": 1.18, "DD-PBE0": 1.19, "HISS": 1.66}, "barrier's_range_across_methods": {"eV": 0.88, "percent_of_their_mean": 74}, "zero-point_change_eV": -0.15, "other_saddles_that_slow_it": [{"over_r²SCAN's_highest_eV": {"r²SCAN": -0.1, "HSE06": -0.31, "DD-PBE0": -0.31, "HISS": -0.53}, "imaginary_wavenumber_cm⁻¹": 120, "zero-point_change_eV": -0.07, "prefactor_THz": {"100 °C": 88.0, "250 °C": 66.0, "400 °C": 58.0}}, {"over_r²SCAN's_highest_eV": {"r²SCAN": -0.11, "HSE06": -0.16, "DD-PBE0": -0.16, "HISS": -0.2}, "imaginary_wavenumber_cm⁻¹": 80, "zero-point_change_eV": -0.13, "prefactor_THz": {"100 °C": 1700.0, "250 °C": 990.0, "400 °C": 790.0}}], "rates": {"100 °C": {"prefactor_THz": 13000.0, "log10_of_the_rate_per_second": {"r²SCAN": 4.7, "HSE06": 0.2, "DD-PBE0": 0.0, "HISS": -6.3}, "range_in_decades": 11.0}, "250 °C": {"prefactor_THz": 7300.0, "log10_of_the_rate_per_second": {"r²SCAN": 7.2, "HSE06": 4.4, "DD-PBE0": 4.3, "HISS": -0.2}, "range_in_decades": 7.4}, "400 °C": {"prefactor_THz": 5700.0, "log10_of_the_rate_per_second": {"r²SCAN": 8.6, "HSE06": 6.6, "DD-PBE0": 6.6, "HISS": 3.2}, "range_in_decades": 5.4}}, "notes": ["At the saddle, a run in relaxed HSE06 failed.", "Its prefactor is unusually large, as the modes are much softer at the saddle. The harmonic rate may be too high.", "Its rates count the other saddles given too, while the barrier and the prefactor beside them are those of r²SCAN's highest alone. A height over it is from single points at both saddles, as the search left them, with spin tested only at a narrow gap."]}, {"hop": "the vacancy moves", "saddles_on_the_way": 2, "at_the_highest": "a rearrangement on the way", "film's_change": {"furthest_move": "O by 2.13 Å", "move_over_0.5_Å": "7 O and 1 Sn", "bonds_broken": "3 In–O, 2 Sn–O and 3 Zn–O", "bonds_made": "2 In–O, 3 Sn–O and 2 Zn–O"}, "saddle": {"its_unstable_mode_moves_most": "O", "moving_O's_metals": "Zn at 1.99 Å (4 O), In at 2.14 Å (5 O), Zn at 2.25 Å (5 O), Sn at 2.58 Å (6 O)", "atoms_within_3.5_Å_of_the_moving_O_xyz": "O 0.00 0.00 0.00; Zn 1.70 -0.84 -0.59; In -0.92 1.38 1.35; Zn 0.70 1.67 -1.34; Sn -1.86 -1.64 0.70; O -2.37 -0.79 -1.06; In -1.00 -0.39 -2.57; O 0.88 -1.47 -2.24; O -1.70 -0.40 2.25; O -1.19 1.72 -2.05; O 1.00 1.16 2.56; O 1.13 2.89 0.08; O 2.43 -1.77 0.93; O 2.71 0.82 -1.39; In 2.00 -0.65 2.59; O -3.07 1.59 0.53", "imaginary_wavenumber_cm⁻¹": 107}, "end": {"metals_about_the_emptied_site": "InSnZn"}, "end_over_the_start_eV": {"r²SCAN": 0.53, "HSE06": 0.85, "DD-PBE0": 0.86, "HISS": 1.22, "HSE06, relaxed": 0.83}, "barrier_eV": {"r²SCAN": 0.79, "HSE06": 1.05, "DD-PBE0": 1.05, "HISS": 1.36, "HSE06, relaxed": 1.02}, "barrier's_range_across_methods": {"eV": 0.58, "percent_of_their_mean": 55}, "zero-point_change_eV": -0.09, "other_saddles_that_slow_it": [{"over_r²SCAN's_highest_eV": {"r²SCAN": -0.11, "HSE06": -0.17, "DD-PBE0": -0.17, "HISS": -0.22}, "imaginary_wavenumber_cm⁻¹": 120, "zero-point_change_eV": -0.07, "prefactor_THz": {"100 °C": 88.0, "250 °C": 66.0, "400 °C": 58.0}}], "rates": {"100 °C": {"prefactor_THz": 580.0, "log10_of_the_rate_per_second": {"r²SCAN": 4.1, "HSE06": 0.6, "DD-PBE0": 0.5, "HISS": -3.6, "HSE06, relaxed": 0.9}, "range_in_decades": 7.7}, "250 °C": {"prefactor_THz": 400.0, "log10_of_the_rate_per_second": {"r²SCAN": 6.8, "HSE06": 4.5, "DD-PBE0": 4.4, "HISS": 1.5, "HSE06, relaxed": 4.7}, "range_in_decades": 5.4}, "400 °C": {"prefactor_THz": 340.0, "log10_of_the_rate_per_second": {"r²SCAN": 8.4, "HSE06": 6.6, "DD-PBE0": 6.5, "HISS": 4.3, "HSE06, relaxed": 6.7}, "range_in_decades": 4.1}}, "notes": ["Its rates count the other saddle given too, while the barrier and the prefactor beside them are those of r²SCAN's highest alone. A height over it is from single points at both saddles, as the search left them, with spin tested only at a narrow gap. Relaxed HSE06 takes HSE06's."]}]}, {"charge": "0", "start": {"vacant_O_site_in_the_perfect_film": {"its_metals_(and_how_many_O_each_has)": "Zn at 2.04 Å (4 O), Sn at 2.05 Å (5 O), Sn at 2.21 Å (6 O), Sn at 2.25 Å (6 O)", "Bader_charge_e": -1.32, "electron's_potential_energy_over_the_mean_at_O_eV": -0.54}, "trapped_electrons": {"of_the_highest_filled_level": "Sn with 4 O has 19% (and gains 0.85 e), Zn with 4 O has 8% (and gains 0.13 e)", "closest_of_those_metals": "Sn–Zn at 2.91 Å, against 3.21 in the perfect film"}}, "search": "15 relaxations at neighbouring places, 13 NEBs and 20 saddles", "ionising": "It can give electrons to the conduction band. In r²SCAN the lowest such way found has its top 0.30 eV over the start. That is only an upper bound, and has no rate, since the band lies well over its true edge at this k-point.", "hops": "None with a converged saddle and its electrons trapped all the way was found within about 3.5 eV, which doesn't show that there is none.", "notes": ["The search went on past any minimum in which its electrons stayed on the same two metals, or in the same lone pair of a Sn, Sb or Ge, and counted that as its own site."]}], "note_on_the_runs": "A run of rough relaxations has up to four, with the time of all and the steps of the longest.", "run_times": ["rough r²SCAN relaxations of a search, in our DFT code, 12 runs (149 atoms): 179 to 1,830 s each on 4 vCPUs (AMD EPYC, Intel Xeon).", "rough r²SCAN bands, with their saddles and descents, in our DFT code, 49 runs (149 atoms): 135 to 6,111 s each on 4 vCPUs (AMD EPYC, Intel Xeon).", "r²SCAN saddle search and single point, in our DFT code, 4 runs (149 atoms): 199 to 359 s each on 8 vCPUs (AMD EPYC, Intel Xeon).", "single points in HSE06, DD-PBE0, HISS, with the search for lower states, in our DFT code, 6 runs (149 atoms): 39 to 64 s each on one H100.", "HSE06 saddle search and single point, in our DFT code, 2 runs (149 atoms): 35 to 59 s each on one H100.", "r²SCAN relaxation and single point, in our DFT code, 3 runs (149 atoms): 166 to 412 s each on 8 vCPUs (AMD EPYC, Intel Xeon).", "HSE06 relaxation and single point, in our DFT code, 3 runs (149 atoms): 20 to 28 s each on one H100.", "the whole cell's rough r²SCAN force constants, by finite differences, in our DFT code, 6 runs (149 atoms): 127 to 163 s each on one H100.", "single points in r²SCAN, HSE06, DD-PBE0, HISS, with the search for lower states, in our DFT code, 4 runs (149 atoms): 38 to 57 s each on one H100."]}